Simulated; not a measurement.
{"series": "Ideal strengths of C40 NbSi2", "what_changes": "the load", "about": "These values are gathered from the members' own records, and the series may have further members that aren't given here. A pair of members is compared in the methods that have both. The methods disagree on it if two put it in opposite orders, each by more than any stated margin, and it's otherwise too close to tell if one is within that margin. Signs are counted likewise. A percentage is null where the mean size is within the margin. Agreement between methods doesn't show that they're right.", "quantities": [{"quantity": "the peak stress, in GPa", "methods_and_checks": [{"for": ["tension along [0 0 0 1]", "tension along [1 0 -1 0]", "tension along [2 -1 -1 0]"], "about": "The ideal strength is the first peak of the true stress against the engineering strain, along a path that keeps the cell's periodicity and the symmetry that the load leaves. It is an upper bound for a crystal with no defects, and real ones usually fail far below it. Each functional followed its own path in VASP 6.6.1 (a patched build). On the cases calculated so far, the main method missed its check against published measurements, most of them taken from abstracts or at second hand: the limit in tension should be at least the strength of the best whiskers, nanowires and sheets, and was 2.4 times that at the median of 31 axes. But it was over 10% below in 5, mostly fcc metals along [1 1 0], whose measurements are themselves doubtful. Over all, the order was right in 84% of the pairs whose measurements differ by over 30%."}, {"for": ["shear on (0 0 0 1) along [-1 2 -1 0]", "shear on (0 0 0 1) along [0 1 -1 0]", "shear on (1 1 -2 0) along [0 0 0 1]"], "about": "The ideal strength is the first peak of the true stress against the engineering strain, along a path that keeps the cell's periodicity and the symmetry that the load leaves. It is an upper bound for a crystal with no defects, and real ones usually fail far below it. Each functional followed its own path in VASP 6.6.1 (a patched build). On the cases calculated so far, the main method missed its check against published measurements, most of them taken from abstracts or at second hand: a crystal's lowest limit in shear differed from the stress at an indenter's first pop-in by 38% (1.9 GPa) at the median of 22 crystals, and was the higher in 12, and the order was right in 83% of the pairs whose measurements differ by over 30%."}], "members": [{"member": "tension along [0 0 0 1]", "note": "In r²SCAN the path becomes unstable at about 15.1% strain and 34.8 GPa, which is 94% of its highest stress, by a soft phonon at Γ. Beyond that the crystal would leave this path. It may fail there, or turn into a less symmetric form that carries more, which wasn't followed.", "r2SCAN": 36.8, "PBEsol": 36.9, "RPBE": 33.3}, {"member": "tension along [1 0 -1 0]", "r2SCAN": 25.9, "PBEsol": 26.8, "RPBE": 23.5}, {"member": "tension along [2 -1 -1 0]", "r2SCAN": 29.0, "PBEsol": 30.2, "RPBE": 26.6}, {"member": "shear on (0 0 0 1) along [-1 2 -1 0]", "r2SCAN": 23.2, "PBEsol": 22.0, "RPBE": 20.6}, {"member": "shear on (0 0 0 1) along [0 1 -1 0]", "r2SCAN": 23.0, "PBEsol": 21.9, "RPBE": 20.3}, {"member": "shear on (1 1 -2 0) along [0 0 0 1]", "note": "In r²SCAN the path becomes unstable at about 20.8% strain and 23.8 GPa, which is 99% of its highest stress, by a long elastic wave that runs along about (-1, 0, 0.1) in x, y and z and moves the atoms along (-0.2, 0, -1). Beyond that the crystal would leave this path. It may fail there, or turn into a less symmetric form that carries more, which wasn't followed.", "r2SCAN": 24.0, "PBEsol": 22.4, "RPBE": 21.0}], "agreement": {"margin": 0.2, "all methods": {"on_each_member's_sign": {"agree": 6, "disagree": 0}, "on_each_pair's_order": {"agree": 14, "disagree": 0, "too_close_to_tell": 1}}, "PBEsol against r2SCAN": {"on_each_member's_sign": {"agree": 6, "disagree": 0}, "on_each_pair's_order": {"agree": 14, "disagree": 0, "too_close_to_tell": 1}, "mean_difference": -0.283, "mean_absolute_difference_as_percent_of_the_mean_size": 3.8, "mean_absolute_difference_in_changes_between_members_as_percent_of_their_mean_size": 24.3}, "RPBE against r2SCAN": {"on_each_member's_sign": {"agree": 6, "disagree": 0}, "on_each_pair's_order": {"agree": 14, "disagree": 0, "too_close_to_tell": 1}, "mean_difference": -2.77, "mean_absolute_difference_as_percent_of_the_mean_size": 10.3, "mean_absolute_difference_in_changes_between_members_as_percent_of_their_mean_size": 8.4}}}, {"quantity": "the strain at the peak, in per cent", "methods_and_checks": [{"for": ["tension along [0 0 0 1]", "tension along [1 0 -1 0]", "tension along [2 -1 -1 0]"], "about": "The ideal strength is the first peak of the true stress against the engineering strain, along a path that keeps the cell's periodicity and the symmetry that the load leaves. It is an upper bound for a crystal with no defects, and real ones usually fail far below it. Each functional followed its own path in VASP 6.6.1 (a patched build). On the cases calculated so far, the main method missed its check against published measurements, most of them taken from abstracts or at second hand: the limit in tension should be at least the strength of the best whiskers, nanowires and sheets, and was 2.4 times that at the median of 31 axes. But it was over 10% below in 5, mostly fcc metals along [1 1 0], whose measurements are themselves doubtful. Over all, the order was right in 84% of the pairs whose measurements differ by over 30%."}, {"for": ["shear on (0 0 0 1) along [-1 2 -1 0]", "shear on (0 0 0 1) along [0 1 -1 0]", "shear on (1 1 -2 0) along [0 0 0 1]"], "about": "The ideal strength is the first peak of the true stress against the engineering strain, along a path that keeps the cell's periodicity and the symmetry that the load leaves. It is an upper bound for a crystal with no defects, and real ones usually fail far below it. Each functional followed its own path in VASP 6.6.1 (a patched build). On the cases calculated so far, the main method missed its check against published measurements, most of them taken from abstracts or at second hand: a crystal's lowest limit in shear differed from the stress at an indenter's first pop-in by 38% (1.9 GPa) at the median of 22 crystals, and was the higher in 12, and the order was right in 83% of the pairs whose measurements differ by over 30%."}], "members": [{"member": "tension along [0 0 0 1]", "note": "In r²SCAN the path becomes unstable at about 15.1% strain and 34.8 GPa, which is 94% of its highest stress, by a soft phonon at Γ. Beyond that the crystal would leave this path. It may fail there, or turn into a less symmetric form that carries more, which wasn't followed.", "r2SCAN": 20.0, "PBEsol": 20.0, "RPBE": 20.0}, {"member": "tension along [1 0 -1 0]", "r2SCAN": 15.0, "PBEsol": 16.4, "RPBE": 15.0}, {"member": "tension along [2 -1 -1 0]", "r2SCAN": 17.5, "PBEsol": 20.0, "RPBE": 17.5}, {"member": "shear on (0 0 0 1) along [-1 2 -1 0]", "r2SCAN": 21.0, "PBEsol": 21.0, "RPBE": 21.0}, {"member": "shear on (0 0 0 1) along [0 1 -1 0]", "r2SCAN": 21.0, "PBEsol": 20.5, "RPBE": 20.1}, {"member": "shear on (1 1 -2 0) along [0 0 0 1]", "note": "In r²SCAN the path becomes unstable at about 20.8% strain and 23.8 GPa, which is 99% of its highest stress, by a long elastic wave that runs along about (-1, 0, 0.1) in x, y and z and moves the atoms along (-0.2, 0, -1). Beyond that the crystal would leave this path. It may fail there, or turn into a less symmetric form that carries more, which wasn't followed.", "r2SCAN": 21.0, "PBEsol": 21.0, "RPBE": 21.0}], "agreement": {"margin": 2.0, "all methods": {"on_each_member's_sign": {"agree": 6, "disagree": 0}, "on_each_pair's_order": {"agree": 5, "disagree": 0, "too_close_to_tell": 10}}, "PBEsol against r2SCAN": {"on_each_member's_sign": {"agree": 6, "disagree": 0}, "on_each_pair's_order": {"agree": 5, "disagree": 0, "too_close_to_tell": 10}, "mean_difference": 0.567, "mean_absolute_difference_as_percent_of_the_mean_size": 3.8, "mean_absolute_difference_in_changes_between_members_as_percent_of_their_mean_size": 46.3}, "RPBE against r2SCAN": {"on_each_member's_sign": {"agree": 6, "disagree": 0}, "on_each_pair's_order": {"agree": 9, "disagree": 0, "too_close_to_tell": 6}, "mean_difference": -0.15, "mean_absolute_difference_as_percent_of_the_mean_size": 0.8, "mean_absolute_difference_in_changes_between_members_as_percent_of_their_mean_size": 10.8}}}]}